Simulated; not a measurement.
{"material": "Pnma PtSi(011) on P6₃mc InN(10-10)", "family": "metals on semiconductors and insulators", "design": {"substrate": "InN", "film": "PtSi", "fit": 1}, "method": "One abrupt interface between two stoichiometric slabs in vacuum, at 0 K, with the film strained to the substrate. Indices are on the axes of each space group's standard setting. Each crystal was relaxed beforehand in r²SCAN+rVV10 in VASP. The learned potential PET-MAD ranked its faces and endings, and with D3 chose the arrangement, and but for magnetic metals and some other magnets set the film's thinning and inner displacements and each slab's far face, which DFT holds as they are. r²SCAN+rVV10 in our DFT code (PAW, 480 eV, dipole correction) relaxed up to 6 Å on each side of the interface, and the same atoms of each slab alone, for up to three pairs of endings. The values are those of the pair with the highest work of separation less the cost of its two cuts, which is the potential's less what the bare slabs gain in DFT. Band edges are those of the unstrained bulk crystals in HSE06, plus any spin–orbit shift from r²SCAN in VASP, lined up by the atoms' potentials in each slab's middle, and followed to the interface along any field there.", "check_against_measurements": {"summary": "The barriers were compared with published measurements on 249 pairs, whatever face was measured and with a pair's two barriers related by its measured gap, and were 0.45 eV off for electrons and 0.53 for holes (root mean square), with the largest misses on wide gaps. Their differences between two substrates under one metal beat predicting none, though for electrons only narrowly without the gaps of over 5 eV, but those between two metals on one substrate didn't: they were 0.44 eV off against 0.38, though 70% of those measured at 0.2 eV or more had the right sign. The works were compared with those of 62 pairs, mostly from liquid drops on ceramics or glass and then raised by 28% (the median by which the solid metals' calculated surface energies exceed their liquids' measured surface tensions), and were 0.76 J/m² too high on average, most of all on nitrides, SiC and diamond, and their differences were worse than predicting none (1.04 against 0.54 J/m²). The dipole is unchecked. Where two metals' barriers were calculated to differ by 0.65 eV or more, the measured difference was typically a third of that, so a ranking of metals is the calculation's, and may not hold in real contacts. The 25 electron barriers that were calculated at 0.6 eV or less, with 1.5 eV or more for holes, were 0.5 eV too low on average. About a fifth of the library was added after this comparison: most of its magnets, ordered alloys and semimetals, every crystal of over 24 atoms, and those with Pr, Nd or a noble gas. Eleven electron barriers with those metals, seven of them Cr's, were then 0.77 eV off, or 0.43 without Cr on BN, which was 2.2 eV too low. Three more were stopped unfinished.", "properties": {"electron barrier": {"bar": "missed, with an error in a change of substrate of 0.63 eV, against a bar of 0.40 and 1.31 for predicting no change", "least_change_taken_as_resolved": "0.65 eV"}, "hole barrier": {"bar": "missed, with an error in a change of substrate of 0.80 eV, against a bar of 0.40 and 1.71 for predicting no change", "least_change_taken_as_resolved": "0.8 eV"}}, "failed": {"a barrier's change between two metals on one substrate": "an error of 0.44 eV, against a bar of 0.40 and 0.38 for predicting no change", "work of separation": "an error in a change of 1.04 J/m², against a bar of 0.45 and 0.54 for predicting no change"}}, "known_limit": "Against measurements of liquid metals on crystals with a gap, this method's works of separation did worse than predicting no change. They are those of ideal, clean faces, and can be many times the measured ones, above all on diamond, SiC and nitrides.", "warnings": ["Nothing tests how far the two crystals would react in time, or whether this interface could be grown. Other faces, endings or oxygen contents can give very different values."], "caution": "Some of these results are doubtful; see the notes after them.", "substrate": {"formula": "InN", "space_group": "P6_3mc", "lattice_lengths_A": [3.54, 3.54, 5.723], "face": "(10-10)", "cells_in_the_ending": 1, "outer_planes_before_relaxing": "InN, InN at 1.0 Å", "on_the_relaxed_bare_face": "each element's outermost atom lies at a depth of 0.0 Å for N and 0.3 Å for In", "hse06_gap_eV": 0.68, "r2scan_rvv10_gap_without_spin_orbit_coupling_eV": 0.04, "spin_orbit_coupling_included": true, "bare_ionisation_energy_eV": 5.9, "bare_electron_affinity_eV": 5.21}, "film": {"formula": "PtSi", "space_group": "Pnma", "lattice_lengths_A": [5.611, 3.606, 5.932], "face": "(011)", "cells_in_the_ending": 1, "outer_planes_before_relaxing": "Si₂, Pt₂ at 0.9 Å, Pt₂ at 1.2 Å, Si₂ at 2.1 Å", "on_the_relaxed_bare_face": "each element's outermost atom lies at a depth of 0.0 Å for Si and 0.9 Å for Pt", "note": "The lattice lengths are the unstrained crystal's, and the bare levels the strained film's.", "bare_work_function_eV": 5.01}, "fit": "1 cell of PtSi(011) on 2 of InN(10-10), with [100] along [0001], in 40.5 Å² and 96 atoms; the film is strained by +2.0% and +2.0% in the plane and −1.6% along its normal", "values": {"electron_barrier_eV": -0.8, "hole_barrier_eV": 1.49, "work_of_separation_J_per_m2": 2.96, "shortest_distance_across_A": 1.74, "interface_dipole_eV": 0.6}, "standard_errors": {"electron_barrier_eV": 0.8, "hole_barrier_eV": 0.8, "interface_dipole_eV": 0.8}, "definitions": {"electron_barrier_eV": "The substrate's conduction edge less the Fermi level.", "hole_barrier_eV": "The Fermi level less the substrate's valence edge.", "work_of_separation_J_per_m2": "The energy to part the interface into two relaxed slabs, with the film still strained.", "shortest_distance_across_A": "The shortest distance between an atom of the substrate and one of the film.", "interface_dipole_eV": "How far joining raises the film's levels against the substrate's, from where a common vacuum level puts them.", "standard_errors": "Rough allowances for tied endings, a field in a slab, charge in r²SCAN's bands or a semimetal's gap on the k-mesh. They aren't statistical, and leave out the method's own error."}, "search": ["the learned potential PET-MAD, with D3's dispersion, relaxed 32 placings, and has a work of separation of 2.98 J/m² for this one", "InN ends, before relaxing and in one cell of its face, in InN, InN at 1.0 Å", "PtSi ends, before relaxing and in one cell of its face, in Si₂, Pt₂ at 0.9 Å, Pt₂ at 1.2 Å, Si₂ at 2.1 Å"], "other_endings": [], "bonding": "shortest distance across 1.74 Å (Si–N, the film's atom first); contacts within 1.17 times their covalent radii and 0.7 Å of both atoms' shortest: Si–N 4.9 per nm² at 1.74–1.75 Å, Pt–In 4.9 per nm² at 2.85–2.86 Å", "structure": {"cell_A": [[0.0, 5.723, 0.0], [-7.081, 0.0, 0.0], [0.0, 0.0, 48.0]], "symbols": "In N In N In N In N In N In N In N In N In N In N In N In N In N In N In N In N In N In N In N In N In N In N In N In N In N In N In N In N In N In N In N In N Si Si Pt Pt Pt Pt Si Si Si Si Pt Pt Pt Pt Si Si Si Si Pt Pt Pt Pt Si Si Si Si Pt Pt Pt Pt Si Si", "substrate_atoms": 64, "positions_from_the_learned_potential_A": [[-1.77, 5.55, 6.89], [-1.77, 3.54, 6.6], [-3.54, 2.88, 7.53], [-3.54, 0.72, 7.62], [-0.0, 5.71, 9.72], [-0.0, 3.56, 9.65], [-1.77, 2.89, 10.67], [-1.77, 0.71, 10.68], [-1.77, 0.01, 12.72], [-1.77, 3.57, 12.72], [-3.54, 2.87, 13.74], [-3.54, 0.7, 13.74], [-0.0, 0.01, 15.79], [-0.0, 3.57, 15.79], [-1.77, 2.87, 16.81], [-1.77, 0.7, 16.81], [-1.77, 0.01, 18.85], [-1.77, 3.57, 18.85], [-3.54, 2.87, 19.88], [-3.54, 0.7, 19.88], [-0.0, 0.01, 21.92], [-0.0, 3.57, 21.92], [-1.77, 2.87, 22.94], [-1.77, 0.7, 22.94], [-1.78, 5.72, 24.96], [-1.75, 3.55, 25.0], [-3.52, 2.85, 26.0], [-3.56, 0.69, 25.98], [-0.03, 5.7, 27.98], [-7.04, 3.55, 28.08], [-1.69, 2.84, 29.21], [-1.84, 0.56, 29.01], [-5.31, 5.55, 6.89], [-5.31, 3.54, 6.6], [-0.0, 2.88, 7.53], [-0.0, 0.72, 7.62], [-3.54, 5.71, 9.72], [-3.54, 3.56, 9.65], [-5.31, 2.89, 10.67], [-5.31, 0.71, 10.68], [-5.31, 0.01, 12.72], [-5.31, 3.57, 12.72], [-7.08, 2.87, 13.74], [-7.08, 0.7, 13.74], [-3.54, 0.01, 15.79], [-3.54, 3.57, 15.79], [-5.31, 2.87, 16.81], [-5.31, 0.7, 16.81], [-5.31, 0.01, 18.85], [-5.31, 3.57, 18.85], [-7.08, 2.87, 19.88], [-7.08, 0.7, 19.88], [-3.54, 0.01, 21.92], [-3.54, 3.57, 21.92], [-5.31, 2.87, 22.94], [-5.31, 0.7, 22.94], [-5.32, 5.72, 24.95], [-5.29, 3.56, 25.01], [-7.06, 2.86, 26.01], [-0.01, 0.7, 25.99], [-3.62, 5.7, 27.97], [-3.44, 3.53, 28.07], [-5.24, 3.11, 29.2], [-5.38, 0.86, 29.0], [-0.15, 3.51, 41.39], [-3.69, 2.67, 41.4], [-1.59, 1.66, 40.64], [-5.13, 4.51, 40.64], [-5.76, 1.71, 40.42], [-2.22, 4.47, 40.42], [-0.13, 5.58, 39.74], [-3.67, 0.6, 39.75], [-5.5, 3.45, 38.53], [-1.95, 2.71, 38.54], [-6.95, 1.67, 37.7], [-3.4, 4.49, 37.7], [-4.01, 1.6, 37.49], [-0.47, 4.56, 37.49], [-5.45, 5.52, 36.63], [-1.92, 0.64, 36.64], [-3.69, 3.47, 35.53], [-0.16, 2.68, 35.53], [-5.13, 1.67, 34.72], [-1.6, 4.49, 34.7], [-2.19, 1.64, 34.5], [-5.73, 4.52, 34.45], [-3.64, 5.55, 33.64], [-0.11, 0.57, 33.67], [-2.02, 3.56, 32.46], [-5.55, 2.73, 32.48], [-3.46, 1.58, 31.87], [-6.99, 4.66, 31.64], [-0.57, 1.8, 31.66], [-4.08, 4.46, 31.46], [-1.93, 0.03, 30.67], [-5.44, 0.58, 30.7]], "relaxed_positions_A": [[-1.77, 5.55, 6.89], [-1.77, 3.54, 6.6], [-3.54, 2.88, 7.53], [-3.54, 0.72, 7.62], [-0.0, 5.71, 9.72], [-0.0, 3.56, 9.65], [-1.77, 2.89, 10.67], [-1.77, 0.71, 10.68], [-1.77, 0.01, 12.72], [-1.77, 3.57, 12.72], [-3.54, 2.87, 13.74], [-3.54, 0.7, 13.74], [0.0, 0.01, 15.79], [0.0, 3.57, 15.79], [-1.77, 2.87, 16.81], [-1.77, 0.7, 16.81], [-1.77, 0.01, 18.85], [-1.77, 3.57, 18.85], [-3.54, 2.87, 19.88], [-3.54, 0.7, 19.88], [0.0, 0.01, 21.92], [0.0, 3.57, 21.92], [-1.77, 2.87, 22.94], [-1.77, 0.7, 22.94], [-1.78, 5.71, 24.97], [-1.74, 3.55, 24.99], [-3.51, 2.85, 26.01], [-3.56, 0.68, 25.99], [-0.02, 5.7, 28.01], [-7.0, 3.56, 28.08], [-1.65, 2.81, 29.21], [-1.84, 0.54, 29.0], [-5.31, 5.55, 6.89], [-5.31, 3.54, 6.6], [0.0, 2.88, 7.53], [-0.0, 0.72, 7.62], [-3.54, 5.71, 9.72], [-3.54, 3.56, 9.65], [-5.31, 2.89, 10.67], [-5.31, 0.71, 10.68], [-5.31, 0.01, 12.72], [-5.31, 3.57, 12.72], [-7.08, 2.87, 13.74], [-7.08, 0.7, 13.74], [-3.54, 0.01, 15.79], [-3.54, 3.57, 15.79], [-5.31, 2.87, 16.81], [-5.31, 0.7, 16.81], [-5.31, 0.01, 18.85], [-5.31, 3.57, 18.85], [-7.08, 2.87, 19.88], [-7.08, 0.7, 19.88], [-3.54, 0.01, 21.92], [-3.54, 3.57, 21.92], [-5.31, 2.87, 22.94], [-5.31, 0.7, 22.94], [-5.32, 5.72, 24.97], [-5.28, 3.55, 25.0], [-7.05, 2.86, 26.03], [-0.01, 0.7, 26.0], [-3.62, 5.69, 28.0], [-3.39, 3.52, 28.06], [-5.18, 3.12, 29.2], [-5.38, 0.88, 29.01], [-0.22, 3.53, 41.42], [-3.76, 2.69, 41.43], [-1.66, 1.68, 40.68], [-5.2, 4.53, 40.67], [-5.83, 1.73, 40.45], [-2.29, 4.49, 40.45], [-0.2, 5.6, 39.78], [-3.74, 0.62, 39.78], [-5.57, 3.47, 38.57], [-2.02, 2.73, 38.57], [-7.02, 1.69, 37.74], [-3.48, 4.51, 37.74], [-4.08, 1.62, 37.53], [-0.54, 4.58, 37.52], [-5.52, 5.54, 36.67], [-1.99, 0.66, 36.67], [-3.71, 3.49, 35.56], [-0.18, 2.72, 35.56], [-5.16, 1.73, 34.73], [-1.63, 4.49, 34.71], [-2.21, 1.64, 34.53], [-5.76, 4.57, 34.47], [-3.68, 5.6, 33.67], [-0.14, 0.61, 33.7], [-2.04, 3.6, 32.44], [-5.56, 2.73, 32.48], [-3.47, 1.62, 31.88], [-7.02, 4.68, 31.72], [-0.58, 1.83, 31.66], [-4.12, 4.49, 31.48], [-1.96, 0.06, 30.68], [-5.47, 0.6, 30.72]], "largest_force_eV_per_A": 0.017}, "notes_on_the_results": {"warnings": ["r²SCAN all but closes InN's gap, so its edges are less sure.", "The Fermi level has reached r²SCAN's own conduction band, whose carriers hold it back, so the barriers are less sure. The edges are read just behind the relaxed atoms.", "A negative barrier's size isn't reliable, since the edges were corrected after the charge had settled, and the k-mesh misses the band's extremum. It means that there is little or no barrier, and that the other is about the gap."]}, "run_times": ["structure search with the learned potential PET-MAD and D3 (96 atoms): 201 s on 16 vCPUs (AMD EPYC).", "r²SCAN+rVV10 potentials and edges of a bulk crystal in our DFT code (4 atoms): 4 s on 16 vCPUs (AMD EPYC).", "HSE06 band edges of a bulk crystal in our DFT code (4 atoms): 6 s on 16 vCPUs (AMD EPYC).", "r²SCAN+rVV10 relaxation of a slab in our DFT code, 3 runs (32 to 96 atoms): 49 to 360 s each on 16 vCPUs (AMD EPYC, Intel Xeon).", "r²SCAN+rVV10 single point of a slab in our DFT code, 3 runs (32 to 96 atoms): 60 to 612 s each on 16 vCPUs (Intel Xeon)."]}